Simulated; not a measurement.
{"title": "Diffusion of F through NbB₂, as an interstitial", "series": ["F in conducting borides, oxides and phosphides, between the sites", "Light impurities in NbB₂, between the sites"], "method": "Plane-wave PAW DFT in VASP 6.6.1, in a neutral periodic cell of the ideal crystal, of fixed size, with no spin–orbit coupling. The supercells have no spin, though PBEsol tested the guest's main structures for a moment. The learned potentials PET-OMat-S 1.0 and PET-MAD-S 1.6 proposed structures and shaped the optimiser's steps, and give none of the values. r²SCAN relaxed them with quicker settings: a coarse 2×2×2 k-mesh, a smearing of 0.2 eV, a cutoff of 400 eV, and softer PAW datasets, some with fewer semicore shells. Those also gave the guest's force constants, by central differences with the host held still. Its final energies are single points at 500 eV, with the recommended or harder datasets, on a 5×5×5 mesh in the coarse mesh's density (Harris's energy), extrapolated from a smearing of 0.1 eV to none. For those each structure was given any symmetry that it had within 0.1 Å, and stretched to those datasets' lattice, which was relaxed at 800 eV. r²SCAN+rVV10, PBEsol and RPBE gave single points at those structures on the coarse mesh, stretched to each one's own lattice (for r²SCAN+rVV10 only to first order, by the pressure), and take r²SCAN's correction for the mesh and its force constants. Each relaxed its own gases and elements.", "search": "Between them the potentials found 12 forms and tried 66 paths. r²SCAN's runs on those that could matter numbered 10 for single points, 1 for relaxations and 3 for searches for saddles. Each new saddle that converged was followed down to its ends. Twenty random cases were searched again, harder and from another seed but with the same potentials. They gave no path that was over 0.02 eV (1%) lower. The guest may push out a host atom that stays near, but the crystal has no other defect. In a real film, grain boundaries are often much faster than the lattice.", "definitions": "A migration barrier is the highest saddle of the lowest path found on which the guest can travel without end in those directions, over its lowest form. Directions are on the conventional cell's three axes. The diffusivity is a lone interstitial's, from harmonic transition-state theory for each hop found, summed over the crystal's network of them. It counts only the guest's own vibrations, and leaves out the host's, tunnelling, recrossing, expansion, melting and changes of phase. The theory fails where a barrier is under a few kT, and an error of 0.1 eV is 0.75 decades at 400 °C. The activation energy and D₀ are those of the tangent to ln D against 1/kT. The permeability is the interstitials' steady flux times a film's thickness, with 1 bar of each named gas on one side and no guest on the other. It assumes a dilute solution, surfaces in equilibrium with the gases, and that no compound of the guest forms, so under a reactive gas it's only a coefficient, to be scaled down to the guest's real activity. A relaxation volume is the defect's swelling of the crystal at a fixed shape: the rise in the cell's pressure times its volume, over the bulk modulus for an even scaling of the perfect crystal. A free crystal's can differ much where the crystal is anisotropic or its atoms shift under pressure, and a small one even in sign. The strain energy is roughly what the even swelling would release, and hasn't been taken off.", "known_errors": "We found no sound measurement for this sort of guest and host, so these values are unchecked. In tests, a still finer mesh moved barriers by up to 0.04 eV (3%) in eight cases, harder datasets at 600 eV by up to 0.01 eV (1%) in six, and a self-consistent density by as much in five. The fine mesh's own correction can be 0.2 eV (about 10%), so the path that the coarse one chose may not be quite the lowest. The cell's size wasn't tested. Relaxation volumes come from the coarse mesh, and were up to 12% off for five interstitials, and probably about 20% for copper's vacancy, though one doubtful test gave 50%. A hop that seemed to lie well under the highest had only one single point, which can miss its top.", "doubts": ["Some of these results are doubtful; see the notes after them."], "host": {"name": "NbB₂", "structure": "AlB₂ type", "space_group": "P6/mmm (191)", "r²SCAN lattice constants, Å": [3.101, 3.101, 3.322], "r²SCAN bulk modulus, under a uniform stretch with no relaxation, GPa": 297, "supercell": "192 sites, about 12 Å or more from their images", "formation energy, eV per atom": {"r²SCAN": -0.76, "r²SCAN+rVV10": -0.77, "PBEsol": -0.79, "RPBE": -0.72}, "r²SCAN mean Bader charges, e": {"Nb": 1.39, "B": -0.7}}, "traps": "In r²SCAN, the B vacancy binds this guest by 2.23 eV. In r²SCAN, the Nb vacancy binds this guest by 3.37 eV. That vacancy isn't a plain one: with the guest a host atom leaves its site. With vacancies in equilibrium, r²SCAN has at most about 10^-16 of the guests as interstitials at 400 °C. So a measured diffusivity would be that much lower, unless the guest moves faster with vacancies, which wasn't calculated. Such traps lower the effective diffusivity, but not the steady permeation by interstitials.", "values": {"migration barrier within the (0 0 1) plane, eV": {"static": {"r²SCAN": 0.42, "r²SCAN+rVV10": 0.43, "PBEsol": 0.47, "RPBE": 0.4}, "with zero-point energies": {"r²SCAN": 0.4, "r²SCAN+rVV10": 0.41, "PBEsol": 0.45, "RPBE": 0.38}}, "migration barrier in all three dimensions, eV": {"static": {"r²SCAN": 0.97, "r²SCAN+rVV10": 1.02, "PBEsol": 1.11, "RPBE": 0.93}, "with zero-point energies": {"r²SCAN": 0.95, "r²SCAN+rVV10": 1.0, "PBEsol": 1.08, "RPBE": 0.9}}, "agreement": "r²SCAN, r²SCAN+rVV10, PBEsol and RPBE put the lowest static barrier from 0.40 to 0.47 eV, a spread of 17% of r²SCAN's value.", "diffusivity in the fastest direction": {"direction, in r²SCAN at 400 °C": "within the (0 0 1) plane", "log₁₀ D, with D in m²/s": {"100 °C": {"r²SCAN": -12.5, "r²SCAN+rVV10": -12.7, "PBEsol": -13.3, "RPBE": -12.3}, "400 °C": {"r²SCAN": -10.0, "r²SCAN+rVV10": -10.1, "PBEsol": -10.5, "RPBE": -9.9}, "800 °C": {"r²SCAN": -8.9, "r²SCAN+rVV10": -8.9, "PBEsol": -9.1, "RPBE": -8.8}}, "activation energy at 400 °C, eV": {"r²SCAN": 0.42, "r²SCAN+rVV10": 0.43, "PBEsol": 0.47, "RPBE": 0.4}, "log₁₀ D₀ at 400 °C, with D₀ in m²/s": {"r²SCAN": -6.9, "r²SCAN+rVV10": -6.9, "PBEsol": -6.9, "RPBE": -6.9}}, "diffusivity in the slowest direction": {"direction, in r²SCAN at 400 °C": "along [0 0 1]", "log₁₀ D, with D in m²/s": {"100 °C": {"r²SCAN": -18.8, "r²SCAN+rVV10": -19.5, "PBEsol": -20.6, "RPBE": -18.2}, "400 °C": {"r²SCAN": -12.9, "r²SCAN+rVV10": -13.3, "PBEsol": -13.9, "RPBE": -12.6}, "800 °C": {"r²SCAN": -10.2, "r²SCAN+rVV10": -10.5, "PBEsol": -10.9, "RPBE": -10.0}}, "activation energy at 400 °C, eV": {"r²SCAN": 0.97, "r²SCAN+rVV10": 1.02, "PBEsol": 1.11, "RPBE": 0.93}, "log₁₀ D₀ at 400 °C, with D₀ in m²/s": {"r²SCAN": -5.7, "r²SCAN+rVV10": -5.7, "PBEsol": -5.7, "RPBE": -5.7}}, "log₁₀ of the permeability in the fastest direction, in atoms m⁻¹ s⁻¹": {"under F₂": {"100 °C": {"r²SCAN": -33.0, "r²SCAN+rVV10": -32.2, "PBEsol": -37.2, "RPBE": -39.7}, "400 °C": {"r²SCAN": -10.5, "r²SCAN+rVV10": -10.0, "PBEsol": -12.8, "RPBE": -14.2}, "800 °C": {"r²SCAN": 0.0, "r²SCAN+rVV10": 0.3, "PBEsol": -1.5, "RPBE": -2.3}}, "under HF and H₂": {"100 °C": {"r²SCAN": -70.5, "r²SCAN+rVV10": -69.6, "PBEsol": -74.3, "RPBE": -75.4}, "400 °C": {"r²SCAN": -31.4, "r²SCAN+rVV10": -30.9, "PBEsol": -33.5, "RPBE": -34.2}, "800 °C": {"r²SCAN": -13.2, "r²SCAN+rVV10": -12.9, "PBEsol": -14.6, "RPBE": -14.9}}}}, "the lowest form, in r²SCAN": {"form": "The guest lies 1.19 Å from the nearest site, which is one of B.", "guest's nearest atoms' distances, Å": {"B": [1.55]}, "guest's Bader charge, e": -0.92, "guest's Bader volume, Å³": 7.2, "quanta of the guest's vibrations, meV": [58, 58, 58], "relaxation volume, Å³": 12.8, "strain energy of the fixed cell, eV": 0.08, "atoms around the guest (x y z from it, Å)": "B 0.00 0.00 1.55; Nb -1.77 -1.02 -0.62; Nb 0.00 2.05 -0.62; Nb 1.77 -1.02 -0.62; B 0.00 0.00 -2.29; B 1.63 0.94 1.37; B 0.00 -1.88 1.37; B -1.63 0.94 1.37; B 1.55 0.89 -2.15; B 0.00 -1.79 -2.15; B -1.55 0.89 -2.15; B -1.56 -2.69 1.20; B -3.11 0.00 1.20; B 1.55 2.69 1.20; B 3.11 0.00 1.20; B 1.56 -2.69 1.20; B -1.55 2.69 1.20; Nb -1.58 -0.91 2.93; Nb 0.00 1.82 2.93; Nb 1.58 -0.91 2.93"}, "the highest saddle for travel within the (0 0 1) plane, in r²SCAN": {"on a hop in which": "the guest moves 0.97 Å", "form": "The guest lies 1.14 Å from the nearest site, which is one of B.", "guest's nearest atoms' distances, Å": {"B": [1.5, 1.89]}, "guest's Bader charge, e": -0.94, "guest's Bader volume, Å³": 7.2, "quanta of the guest's vibrations across the path, meV": [69, 70], "relaxation volume, Å³": 14.0, "strain energy of the fixed cell, eV": 0.1, "atoms around the guest (x y z from it, Å)": "B -0.72 -0.42 1.25; B 1.24 0.72 1.24; Nb -0.62 1.74 -0.94; Nb 1.20 -1.41 -0.94; B -0.59 -2.15 1.04; B -2.15 0.57 1.04; B -0.53 -0.31 -2.43; Nb -2.19 -1.26 -0.73; B 1.02 0.59 -2.39; B 1.02 2.38 0.96; B 2.57 -0.30 0.96; Nb 2.58 1.49 -0.73; Nb -0.53 1.47 2.69; Nb 1.01 -1.19 2.69; B -0.54 -2.11 -2.39; B -2.09 0.59 -2.39; B 1.00 -2.98 0.95; B -2.08 2.36 0.95; B 2.56 -2.10 0.95; B -0.54 3.26 0.95"}, "the highest saddle for travel in all three dimensions, in r²SCAN": {"on a hop in which": "the guest moves 1.69 Å", "form": "The guest lies 0.97 Å from the nearest site, which is one of B.", "guest's nearest atoms' distances, Å": {"B": [1.48, 1.48]}, "guest's Bader charge, e": -1.04, "guest's Bader volume, Å³": 7.6, "quanta of the guest's vibrations across the path, meV": [43, 82], "relaxation volume, Å³": 15.9, "strain energy of the fixed cell, eV": 0.13, "atoms around the guest (x y z from it, Å)": "B 1.05 1.04 0.00; B -1.43 -0.39 0.00; Nb 0.66 -1.14 -1.89; Nb 0.66 -1.14 1.89; B 2.31 -0.06 0.00; B -1.10 -2.03 0.00; B 0.62 2.61 0.00; B -2.57 0.76 0.00; Nb -1.02 1.76 -1.81; Nb -1.02 1.76 1.81; B 2.12 -1.87 0.00; B 0.56 -2.77 0.00; Nb -2.56 -1.07 -1.80; Nb 2.21 1.68 -1.80; Nb -2.56 -1.07 1.80; Nb 2.21 1.68 1.80; B 0.60 0.76 -3.34; B -0.96 -0.14 -3.34; B 0.60 0.76 3.34; B -0.96 -0.14 3.34"}, "path": {"about": "These hops can be repeated without end, with any steps between forms that differ by under 0.35 Å, which are taken to have no barrier and aren't listed. Energies here are r²SCAN's with the quicker settings, which can be 0.1 eV or more off, over form A, which is the lowest. A form with no energy wasn't fully relaxed in DFT, and its shape may be a learned potential's.", "forms": {"A": {"energy, eV": 0.0, "form": "The guest lies 1.19 Å from the nearest site, which is one of B.", "guest's nearest atoms' distances, Å": {"B": [1.55]}}, "B": {"energy, eV": null, "form": "The guest lies 1.23 Å from the nearest site, which is one of B.", "guest's nearest atoms' distances, Å": {"B": [1.58, 1.59]}}}, "hops": [{"from": "A", "to": "B", "in which": "the guest moves 0.97 Å", "top, eV": 0.35}, {"from": "B", "to": "A", "in which": "the guest moves 0.97 Å", "top, eV": 0.35}]}, "notes_on_the_results": {"doubts": ["In r²SCAN, vacancies of all its elements, in the crystal's own proportions, cost only -0.20 eV each. So the real crystal is probably full of them, and the ideal one may describe it poorly."]}, "run_times": ["a perfect crystal, relaxed in r²SCAN in VASP, 4 runs (1 to 12 atoms): 56 to 417 s each on 32 vCPUs (AMD EPYC, Intel Xeon).", "a perfect crystal, relaxed in PBEsol in VASP, 3 runs (1 to 12 atoms): 43 to 209 s each on 32 vCPUs (AMD EPYC, Intel Xeon).", "a perfect crystal, relaxed in RPBE in VASP, 3 runs (1 to 12 atoms): 41 to 324 s each on 32 vCPUs (AMD EPYC).", "a perfect crystal, relaxed in r²SCAN+rVV10 in VASP, 3 runs (1 to 12 atoms): 102 to 400 s each on 32 vCPUs (AMD EPYC, Intel Xeon).", "a reference gas, relaxed in r²SCAN in VASP, with its vibrations, 3 runs (2 atoms): 197 to 355 s each on 16 vCPUs (AMD EPYC, Intel Xeon).", "a reference gas, relaxed in PBEsol in VASP, with its vibrations, 3 runs (2 atoms): 142 to 195 s each on 16 vCPUs (AMD EPYC, Intel Xeon).", "a reference gas, relaxed in RPBE in VASP, with its vibrations, 3 runs (2 atoms): 90 to 153 s each on 16 vCPUs (AMD EPYC).", "a reference gas, relaxed in r²SCAN+rVV10 in VASP, with its vibrations, 3 runs (2 atoms): 550 to 829 s each on 16 vCPUs (AMD EPYC).", "single points in r²SCAN and r²SCAN+rVV10 in VASP, with Bader charges by critic2, and r²SCAN's levels on the fine mesh, 4 runs (192 to 193 atoms): 5,388 to 7,694 s each on 32 vCPUs (AMD EPYC, Intel Xeon).", "a PBEsol single point in VASP, on the coarse mesh, 4 runs (192 to 193 atoms): 1,010 to 1,675 s each on 16 vCPUs (AMD EPYC, Intel Xeon).", "a RPBE single point in VASP, on the coarse mesh, 4 runs (192 to 193 atoms): 1,336 to 2,056 s each on 16 vCPUs (AMD EPYC, Intel Xeon).", "a search for forms and paths with the learned potential PET-OMat-S 1.0, which only proposes structures (193 atoms): 823 s on 8 vCPUs (AMD EPYC).", "a search for forms and paths with the learned potential PET-MAD-S 1.6, which only proposes structures (193 atoms): 2,610 s on 8 vCPUs (AMD EPYC).", "the choice of the next runs, with any further paths from the learned potential PET-OMat-S 1.0, 6 runs: 2 s each on 4 vCPUs (AMD EPYC, Intel Xeon).", "a r²SCAN single point in VASP, to screen a proposed structure, 10 runs (193 atoms): 1,022 to 2,488 s each on 16 vCPUs (AMD EPYC, Intel Xeon).", "a r²SCAN relaxation in VASP, with the guest's force constants (193 atoms): 4,529 s on 32 vCPUs (AMD EPYC).", "a r²SCAN search for a saddle in VASP, with the guest's force constants and a descent to its ends, 3 runs (193 atoms): 6,108 to 12,274 s each on 32 vCPUs (AMD EPYC, Intel Xeon).", "PBEsol single points in VASP, with and without spin, 2 runs (193 atoms): 3,179 to 3,872 s each on 16 vCPUs (AMD EPYC)."]}